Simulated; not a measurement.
{"series": "Pairs of Li on a site of Mg with a defect on a site of Mg in rock-salt MgO, at the charge +1", "what_changes": "the partner", "about": "These values are gathered from the members' own records, and the series may have further members that aren't given here. A pair of members is compared in the methods that have both. The methods disagree on it if two put it in opposite orders, each by more than any stated margin, and it's otherwise too close to tell if one is within that margin. Signs are counted likewise. A percentage is null where the mean size is within the margin. Agreement between methods doesn't show that they're right.", "quantities": [{"quantity": "the relaxation volume with the Fermi level tied to the conduction band's edge, in Å³", "methods_and_checks": ["Plane-wave PAW DFT, from supercells' stresses, with each method on its own lattice. Against measurements, and as a share of their mean size, HSE06 missed the volumes of 12 dopants in Si, Ge, GaAs and diamond by 20% on average, the pressure shifts of 16 levels in Si, Ge, GaAs and InP by 19%, and the traceless dipoles of 6 defects in Si and diamond by 26%, with every clear sign right. Most of those levels' shifts are largely the band's own. No other host was checked, and so no oxide or nitride."], "members": [{"member": "Al on a site of Mg", "HSE06": 6.8, "DD-r²SCAN": 7.4, "HSEsol": 6.6}, {"member": "B on a site of Mg", "HSE06": 12.2, "DD-r²SCAN": 12.2, "HSEsol": 11.4}, {"member": "Ga on a site of Mg", "HSE06": 9.7, "DD-r²SCAN": 10.0, "HSEsol": 9.2}, {"member": "Sc on a site of Mg", "HSE06": 14.8, "DD-r²SCAN": 15.6, "HSEsol": 14.2}, {"member": "Ti on a site of Mg", "HSE06": 10.2, "DD-r²SCAN": 10.3, "r²SCAN": 9.9}], "agreement": {"margin": 0.7, "all methods": {"on_each_member's_sign": {"agree": 5, "disagree": 0}, "on_each_pair's_order": {"agree": 9, "disagree": 0, "too_close_to_tell": 1}}, "DD-r²SCAN against HSE06": {"on_each_member's_sign": {"agree": 5, "disagree": 0}, "on_each_pair's_order": {"agree": 9, "disagree": 0, "too_close_to_tell": 1}, "mean_difference": 0.36, "mean_absolute_difference_as_percent_of_the_mean_size": 3.4, "mean_absolute_difference_in_changes_between_members_as_percent_of_their_mean_size": 11.4}, "HSEsol against HSE06": {"on_each_member's_sign": {"agree": 4, "disagree": 0}, "on_each_pair's_order": {"agree": 6, "disagree": 0}, "mean_difference": -0.525, "mean_absolute_difference_as_percent_of_the_mean_size": 4.8, "mean_absolute_difference_in_changes_between_members_as_percent_of_their_mean_size": 7.2}}}]}